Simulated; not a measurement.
{"formula": "CaAg2P4O12", "space_group": "P4/nbm", "property": "lattice thermal conductivity", "of": {"temperature_K": 300}, "method": {"name": "the phonons' Boltzmann equation with three-phonon, four-phonon and isotope scattering, and wave-like tunnelling between branches, on forces from r²SCAN", "program": "The DFT code, phono3py 4.13 and FourPhonon 1.3, with our own scripts for the force constants", "known_error": "In our test of r²SCAN near 300 K on 44 crystals that are bonded in three dimensions, it lay typically 13% above single crystals' measured values and 50% above polycrystals', and one in ten was off by a factor of 2."}, "notes": ["The crystal is taken as perfectly ordered, and any mixing of its elements on one kind of site, as in a solid solution, would usually lower the conductivity, and greatly if their masses differ widely.", "The conductivity is a mean over directions, for the perfect lattice as it is at 0 K, whether or not that survives to this temperature.", "The force constants were fitted to the forces in 38 randomly displaced supercells, with Born charges found by perturbation theory with r²SCAN.", "The strongest bonds set the cubic forces' share, which says little of a loosely held atom.", "The carriers' medians are weighted by the heat that each mode carries, and that of the free path needn't be the product of the other two. These medians follow whichever modes still carry the heat, so more scattering can raise them.", "Branches are counted from the lowest at each wavevector.", "The phonons' mesh has 175 wavevectors, and a listed mode's share of the heat is that of all its equivalent wavevectors together. The modes nearest Γ also stand for the longer waves that the mesh misses, so their shares, and those of the lowest frequencies, depend on the mesh.", "Tunnelling between branches is in the conductivity, and is left out of the shares of the heat and of the medians.", "An element's sites are numbered in the order in which the structure lists them.", "Wavevectors q are in the reciprocal axes of the conventional cell.", "The remaining notes are on the crystal's structure and ground state.", "r²SCAN puts Cu's and Ag's filled d levels too high, so such a compound's gap is typically 0.8 to 1.5 eV too narrow, and can close."], "caution": "Some of these results are doubtful; see the notes after them.", "values": {"conductivity_W_per_m_K": 1.7, "conductivity_by_axis_W_per_m_K": {"a": 1.7, "b": 1.7, "c": 1.7}, "isotopically_pure_conductivity_W_per_m_K": 1.7, "conductivity_in_100_nm_grains_W_per_m_K": 1.5, "conductivity_by_axis_within_one_100_nm_grain_W_per_m_K": {"a": 1.5, "b": 1.5, "c": 1.6}, "frequency_below_which_heat_is_carried_in_100_nm_grains_cm-1": {"50%": 94, "90%": 495}, "percent_of_heat_by_the_lowest_three_branches_in_100_nm_grains": 26, "lattice_thermal_diffusivity_mm2_per_s": 0.77, "isochoric_heat_capacity_MJ_per_m3_K": 2.18, "heat_carriers": {"median_free_path_nm": 4.1, "median_speed_km_per_s": 1.9, "median_lifetime_ps": 2.4, "percent_of_heat_capacity_that_carries_half_the_heat": 3.1}, "frequency_below_which_heat_is_carried_cm-1": {"50%": 80, "90%": 491}, "percent_of_heat_by_frequency_cm-1": {"0 to 100": 57, "100 to 200": 19, "200 to 300": 3, "300 to 400": 4, "400 to 500": 10, "500 to 600": 5, "over 600": 3}, "percent_of_heat_by_branch": {"1": 11, "2": 15, "3": 6, "4": 1, "5": 1, "6": 1, "7 to 114": 64}, "modes_that_carry_the_most_heat": [{"branch": 2, "at": "q = (1/5, 0, 0)", "equivalent_wavevectors": 4, "frequency_cm-1": 24, "speed_km_per_s": 3.4, "lifetime_ps": 26, "percent_of_heat": 7.2}, {"branch": 3, "at": "q = (1/5, 0, 0)", "equivalent_wavevectors": 4, "frequency_cm-1": 36, "speed_km_per_s": 4.7, "lifetime_ps": 9.8, "percent_of_heat": 5.0}, {"branch": 1, "at": "q = (1/5, 0, 1/7)", "equivalent_wavevectors": 8, "frequency_cm-1": 31, "speed_km_per_s": 2.1, "lifetime_ps": 13, "percent_of_heat": 3.1}, {"branch": 2, "at": "q = (1/5, 0, 1/7)", "equivalent_wavevectors": 8, "frequency_cm-1": 34, "speed_km_per_s": 2.8, "lifetime_ps": 7.0, "percent_of_heat": 2.9}, {"branch": 7, "at": "q = (0, 0, 1/7)", "equivalent_wavevectors": 2, "frequency_cm-1": 57, "speed_km_per_s": 4.2, "lifetime_ps": 6.7, "percent_of_heat": 2.1}, {"branch": 8, "at": "q = (1/5, 0, 1/7)", "equivalent_wavevectors": 8, "frequency_cm-1": 64, "speed_km_per_s": 2.9, "lifetime_ps": 4.2, "percent_of_heat": 1.8}, {"branch": 1, "at": "q = (1/5, 0, 0)", "equivalent_wavevectors": 4, "frequency_cm-1": 17, "speed_km_per_s": 2.5, "lifetime_ps": 12, "percent_of_heat": 1.7}, {"branch": 9, "at": "q = (1/5, 1/5, 1/7)", "equivalent_wavevectors": 8, "frequency_cm-1": 74, "speed_km_per_s": 3.3, "lifetime_ps": 3.1, "percent_of_heat": 1.5}], "heat_capacity_weighted_anharmonic_linewidth_percent_of_frequency": 2.8, "cubic_forces_at_classical_thermal_displacements_percent_of_harmonic": 13, "four_phonon_percent_of_heat_carrying_phonons_scattering": 12, "tunnelling_percent_of_conductivity": 23}, "structure": {"origin_choice": 2, "cell": {"a": 9.749, "c": 5.082}, "sites": [["Ag", "4e", 0, 0, 0], ["Ca", "2a", 0.25, 0.25, 0], ["P", "8l", 0.532, 0.25, 0.5], ["O", "8m", 0.1362, 0.8638, 0.3855], ["O", "16n", 0.0443, 0.1956, 0.2691]], "relaxed_in": "r²SCAN", "starting_structure": "a guess, made by putting other elements into another crystal's structure, and relaxing or resizing it with learned potentials"}, "ground_state": {"method": "r²SCAN", "program": "dft", "energy_above_hull_meV_per_atom": 7, "magnetic_order": "none"}, "notes_on_the_results": {"notes": ["The conductivity would be 12% higher without four-phonon scattering, and unchanged in the relaxation-time approximation.", "Our own correction for the longest sound waves, which phono3py's mesh samples poorly, gives 8% of the conductivity.", "The grains' walls are taken to scatter every phonon. The conductivity in grains includes 0.39 W/(m K) of tunnelling, which was calculated again with the walls' scattering added to the modes' widths. The values by axis within one grain include tunnelling.", "Tunnelling isn't calculated again for the mean values without four-phonon scattering and with one isotope of each element, but is held at 0.39 W/(m K).", "By the fitted force constants, the lowest optical mode at Γ is 33 cm⁻¹, with 71% of its kinetic energy on O (62% on O2) and 24% on P; and the lowest mode of the waves that double the cell, at Z, is 38 cm⁻¹, moving the atoms mostly perpendicular to c, with 90% of its kinetic energy on Ag. Under 40 cm⁻¹ the fit can be off by tens of cm⁻¹, and can hide a weak instability. A mode can be low because its atoms are heavy, so these shares needn't show which atom is held most loosely.", "In its harmonic spectrum, by frozen waves, a mode at Γ or on the zone's boundary is too soft, beside the calculation's noise, to be sure of its frequency or that it's real."]}, "run_times": {"this_property": ["Drawing of randomly displaced supercells: 3 s on 4 vCPUs (AMD EPYC).", "r²SCAN single point, 42 runs: from 12 s (190 atoms, 1 k-point) to 45 s (190 atoms, 4 k-points) on 16 vCPUs (AMD EPYC), summing to 16 min.", "r²SCAN DFPT permittivity and Born charges with their ground state (38 atoms, 24 k-points, further k-points of its own for the field's response): 25 s on 16 vCPUs (AMD EPYC).", "phono3py and FourPhonon, phonon Boltzmann transport with three-phonon scattering and randomly sampled four-phonon processes, after a fit of force constants to given forces (38 atoms, 175 three-phonon q-points): 10 min on 16 vCPUs (AMD EPYC).", "Together these used 7.0 vCPU-hours."]}}